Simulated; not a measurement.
{"formula": "BaGa4O7", "space_group": "P6_3/m", "property": "elastic stiffness", "method": {"name": "r²SCAN, from the stresses under strains of about 1% with the atoms relaxed, at 0 K", "program": "dft", "known_error": "In our tests of r²SCAN on semiconductors and insulators without moments, the bulk modulus was typically 6% from the measured one (167 crystals), and the shear modulus 4%, mostly too high (57)."}, "notes": ["The constants are the independent ones, in Voigt's notation, with x along a and y in the plane of a and b.", "The first three moduli are a polycrystal's, as Hill's means of Reuss's and Voigt's bounds, and they give the sound speeds and the Debye temperature. The hydrostatic bulk modulus is a single crystal's, in the limit of zero pressure. The minimum conductivity is Cahill's estimate of what vibrations alone would carry in the same solid fully disordered, at high temperature, and isn't the crystal's.", "An elastically stable crystal can still have unstable vibrations.", "The remaining notes are on the crystal's structure and ground state.", "The gap in r²SCAN is typically 20 to 30% too narrow, by our tests."], "caution": "The crystal's structure or ground state is in some doubt; see the notes after the results.", "structure": {"cell": {"a": 5.08, "c": 13.707}, "sites": [["Ba", "2c", "1/3", "2/3", 0.25], ["Ga", "4e", 0, 0, 0.115], ["Ga", "4f", "1/3", "2/3", 0.5067], ["O", "2a", 0, 0, 0.25], ["O", "12i", 0.0076, 0.3557, 0.081]], "relaxed_in": "r²SCAN", "starting_structure": "a guess, made by putting other elements into another crystal's structure, and relaxing or resizing it with learned potentials"}, "values": {"bulk_modulus_GPa": 150, "shear_modulus_GPa": 70.5, "young_modulus_GPa": 183, "poisson_ratio": 0.3, "elastically_stable": true, "elastic_constants_GPa": {"C11": 250, "C12": 121, "C13": 82.9, "C33": 276, "C44": 64.6}, "density_g_per_cm3": 5.73, "hydrostatic_bulk_modulus_GPa": 150, "bulk_modulus_bounds_GPa": [150, 150], "shear_modulus_bounds_GPa": [69.5, 71.5], "universal_anisotropy_index": 0.15, "bulk_over_shear_modulus": 2.13, "young_moduli_along_x_y_z_GPa": [185, 185, 239], "linear_compressibilities_along_x_y_z_per_TPa": [2.18, 2.18, 2.31], "longitudinal_sound_speed_km_per_s": 6.53, "transverse_sound_speed_km_per_s": 3.51, "mean_sound_speed_km_per_s": 3.92, "debye_temperature_K": 499, "minimum_lattice_thermal_conductivity_W_per_m_K": 1.4}, "ground_state": {"method": "r²SCAN", "program": "dft", "energy_above_hull_meV_per_atom": 0, "magnetic_order": "none"}, "notes_on_the_results": {"notes": ["The remaining notes are on the crystal's structure and ground state.", "Learned potentials relaxed some other structures of this formula and put them higher, and DFT didn't calculate them, so one may still be lower."]}, "run_times": {"this_property": ["r²SCAN relaxation in a fixed cell for the elastic constants, 5 runs (24 atoms, 108 k-points): from 10 s to 30 s (both of those: 4 steps) on 16 vCPUs (AMD EPYC), summing to 86 s."]}}